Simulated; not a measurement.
{"reaction": "HfF4 + BBr3 → HfBrF3 + BBr2F", "what": "Exchange of ligands in the gas: F on Hf changes places with Br on the B of BBr3.", "about": "One reaction of two uncharged molecules in the gas. The first is a precursor for atomic layer or chemical vapour deposition, a fragment of one or the product of its earlier exchanges, and the other a co-reactant, etchant, by-product or radical that it may meet. Such reactions run where doses overlap, and are only analogues of those on a surface. The reaction was listed by rule, so the same pair may react faster in another way, and its molecules may never have been made. Each is taken as a monomer, though some, such as BH3 and many of Al's, dimerise. Formulas show which atoms are joined, and no multiple bonds.", "method": {"program": "PySCF 2.15.1, in Gaussian basis sets with density fitting. Elements beyond Kr have scalar-relativistic core potentials, and lighter ones no relativity.", "search": "The learned potential OrbMol-v2 searched each molecule's shapes, conformers and spins. It sought the path from random guesses with the bonds half made, and by drawing the free molecules together, and followed each saddle down on both sides. Isomers of one complex are taken to interconvert freely.", "structures": "The lowest few forms of each molecule and the lowest path's saddles were relaxed in ωB97X-D3(BJ), in def2-TZVP with def2-SVP on C and H. So were that path's intermediates, and the reactants' complex and the deepest one where the potential binds them by over 34 kJ/mol, in one whole spin. That functional also gave the harmonic vibrations (by finite differences), the dipoles, the Mayer bond orders and the Hirshfeld charges, whose free atoms are spherical, spin-restricted Hartree–Fock ones.", "energies": "Single points on those structures in def2-TZVPD, with no counterpoise correction. ωB97M-V is the main method, and each molecule has the spin that is lowest in it. Open shells are unrestricted, and so is a singlet saddle, pair's complex or molecule with a partly filled d shell, where ωB97X-D3(BJ) finds that lower. Those states were tested for stability only in that functional, from which the others start. The d⁰ molecules of Cr, Ru and Os were tested too, unless a doubt says otherwise, but are taken as open shells only where all four functionals prefer that by 8 kJ/mol or more, since exact exchange favours it. Other singlet molecules are restricted and untested. r²SCAN has no exact exchange, and usually puts barriers too low. Spin–orbit coupling is left out, but for the levels of free O, OH and halogen atoms, which are from separate first-order PBE0 runs in our DFT code.", "CCSD(T)": "On restricted Hartree–Fock orbitals with a frozen core, in def2-TZVPP, plus MP2's change on going to def2-QZVPP. It isn't extrapolated to a complete basis. Transition metals' outer s and p shells, and the d shells of Ga to Br and In to I, are correlated in these valence bases with no counterpoise correction, which overbinds their saddles and complexes (by up to 26 kJ/mol, or 39%, in a few tests in MP2).", "thermal_terms": "Ideal gases at 1 bar, of rigid rotors with unscaled harmonic vibrations, each in one conformer. The entropy of modes under about 100 cm⁻¹ is damped by Grimme's formula. All the methods share these terms.", "rates": "Transition-state theory from the free reactants over each saddle, with Eckart's tunnelling. That is in series with their meeting, as hard spheres 5 Å across, and with the products' parting, by detailed balance with such a meeting (or for a single product, with its falling apart at kT/h). They're forward rates, in the limit of high pressure, with any complex in a steady state. An error of 10 kJ/mol changes one eightfold at 300 °C. The shared entropies' error can be tenfold too, and isn't in the spread."}, "known_errors": ["Against measurements on small molecules, ωB97M-V missed three of our five marks. Its reaction enthalpies are off by 7 kJ/mol on average (8%) in 27 cases with no transition metal, which passed, and by 20 (24%) in 14 with one, which missed. Its 16 rates of abstraction are off threefold on average, which passed. Its 12 other rates are off twentyfold, and their changes between like cases by 106%, which missed. The worst are its only two of transition metals: Ti(NMe2)4 with NH3 is ten million times too slow, for no known reason, and Fe(CO)4 with H2, which changes spin, 20,000 times too fast. Its 20 activation energies are off by 7 kJ/mol (42%), which missed. In that order CCSD(T), which lacks that Ti case, is off by 6%, 16%, elevenfold, eightfold and 21%. Four more cases have no calculated rate. Nearly all the rates are of silanes and germanes, and none is of Mo, W, Ru, Rh or Ir, nor of an exchange between centres, a silylation, an addition to an oxo or a transfer of O.", "In 47 random cases with a rate, most of them small, a separate search from other random starts gave one over ten times higher in 1 (2%), by 300,000 times, and over ten times lower in 2.", "DFT refines only the potential's lowest saddle for a stage, unless that fails. "], "molecules": {"HfF4": {"spin": "singlet", "reacting_bonds": ["Hf–F 1.90 Å, order 0.98"], "charges_e": ["Hf +1.07"], "dipole_D": 0.01, "symmetry_number": 12}, "BBr3": {"spin": "singlet", "reacting_bonds": ["B–Br 1.89 Å, order 1.38"], "charges_e": ["B +0.09"], "dipole_D": 0.0, "symmetry_number": 6}, "HfBrF3": {"spin": "singlet", "reacting_bonds": ["Hf–Br 2.48 Å, order 1.06"], "charges_e": ["Hf +0.93"], "dipole_D": 0.04, "symmetry_number": 3}, "BBr2F": {"spin": "singlet", "reacting_bonds": ["B–F 1.31 Å, order 1.29"], "charges_e": ["B +0.20"], "dipole_D": 0.29, "symmetry_number": 2}}, "reaction_enthalpy_at_298_K_kJ_mol": {"ωB97M-V": -48.1, "PW6B95-D3(BJ)": -47.8, "PBE0-D3(BJ)": -45.0, "r²SCAN-D4": -46.8, "CCSD(T)": -43.7, "range": "4.4 kJ/mol, 10% of their mean size", "signs": "agree"}, "of_which_zero_point_kJ_mol": 2.5, "reaction_entropy_at_298_K_J_mol_K": 19.9, "ωB97M-V_reaction_free_energy_at_1_bar_kJ_mol": {"100 °C": -55.3, "200 °C": -57.0, "300 °C": -58.7, "400 °C": -60.3}, "paths": [{"whole_spin": "singlet", "tries": 240, "path": "The lowest found. A lower one may exist.", "stages": [{"saddle_between": "the reactants' complex and an intermediate with both the old and the new bonds, by descents in DFT", "imaginary_mode_cm-1": "159i", "enthalpy_over_the_free_reactants_at_298_K_kJ_mol": {"ωB97M-V": -12.9, "PW6B95-D3(BJ)": -8.8, "PBE0-D3(BJ)": -4.9, "r²SCAN-D4": -9.0, "CCSD(T)": -12.0, "range": "8.0 kJ/mol, 84% of their mean size", "signs": "agree"}, "of_which_zero_point_kJ_mol": 0.7, "entropy_at_298_K_J_mol_K": -151.4, "parting": ["Hf–F 1.97 Å, order 0.76", "B–Br 1.97 Å, order 1.08"], "forming": ["Hf–Br 2.91 Å, order 0.31", "B–F 2.15 Å, order 0.20"], "charge_on_the_first_reactants_atoms_e": -0.14, "structure_Å": "Hf 0.00 0.00 0.00; F 0.91 0.78 1.47; F -0.84 1.51 -0.80; F -1.12 -1.28 1.00; F 1.44 -0.68 -1.04; Br -3.91 -0.44 0.15; B -2.73 -1.85 -0.31; Br -3.00 -3.62 0.27; Br -1.58 -1.56 -1.88"}]}], "rates": {"°C": [100, 200, 300, 400], "log10_rate_constant_cm3_per_molecule_and_s": {"ωB97M-V": [-12.7, -13.0, -13.2, -13.3], "PW6B95-D3(BJ)": [-13.2, -13.4, -13.6, -13.6], "PBE0-D3(BJ)": [-13.8, -13.9, -13.9, -13.9], "r²SCAN-D4": [-13.2, -13.4, -13.5, -13.6], "CCSD(T)": [-12.8, -13.1, -13.3, -13.4], "range": [1.1, 0.9, 0.7, 0.6]}, "ωB97M-V_log10_chance_per_collision": [-3.0, -3.3, -3.6, -3.7], "ωB97M-V_limited_at_300_°C_by": "a saddle", "ωB97M-V_tunnelling_factor_at_the_highest_saddle": [1.0, 1.0, 1.0, 1.0]}, "doubts": ["Some of these results are doubtful; see the notes after them."], "notes_on_the_results": {"doubts": ["In DFT the singlet path stops at an intermediate, and the rest of the way wasn't followed, so a higher saddle may have been missed.", "Its highest saddle lies below the free reactants in electronic energy, where transition-state theory overstates the rate. No barrier was sought on the way into the complex before it."]}, "run_times": ["search over shapes, conformers and spins, with the learned potential OrbMol-v2, 4 runs (4 to 5 atoms): 14 to 22 s each on 4 vCPUs (AMD EPYC, Intel Xeon).", "ωB97X-D3(BJ) relaxations and vibrations, and single points in four functionals, in PySCF, 4 runs (4 to 5 atoms): 80 to 130 s each on 8 vCPUs (AMD EPYC).", "search for a reaction's path, with the learned potential OrbMol-v2, 2 runs (9 atoms): 287 to 384 s each on 16 vCPUs (AMD EPYC).", "ωB97X-D3(BJ) saddle search and vibrations, and single points in four functionals, in PySCF (9 atoms): 3,416 s on 16 vCPUs (Intel Xeon).", "CCSD(T) in a triple-zeta basis, and MP2 in that and a quadruple-zeta one, in PySCF (9 atoms): 3,750 s on 32 vCPUs (AMD EPYC).", "CCSD(T) in a triple-zeta basis, and MP2 in that and a quadruple-zeta one, in PySCF, 4 runs (4 to 5 atoms): 74 to 609 s each on 8 vCPUs (AMD EPYC)."]}